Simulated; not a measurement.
{"formula": "CuTa2F12", "space_group": "P-1", "property": "magnetic ground state among collinear orders", "method": {"name": "r²SCAN+rVV10", "program": "dft", "known_error": "On insulators without a U in our tests, it told rightly whether a magnet has a net moment or is an antiferromagnet in 124 of 135, missed measured ordered moments by 0.4 μB on average, and gave an order to 9 of 22 that really have none. Its competing phases and elements may have used one too. Put on one zero, their energies agreed within 0.13 meV per atom in nine of ten, but about one magnetic run in fifty ended in another state."}, "notes": ["The moments are spins alone, and a site's is that within a sphere whose radius is about 0.4 of its atom's shortest bond.", "A label such as F2 counts that element's sites, in the structure's order.", "The values with spin–orbit coupling rest on a further run, with no atom moved and the spins started along c. All the others leave it out.", "Without a U, the gap in r²SCAN+rVV10 of a compound with moments on an open d shell can be several times too narrow."], "caution": "Some of these results are doubtful; see the notes after them.", "values": {"magnetic_order": "ferromagnetic", "kind_of_order_is_decided_in_this_method": false, "net_moment_μB_per_formula_unit": 1.0, "magnetisation_T": 0.059, "site_moments_μB": {"Cu": 0.8, "F2": 0.05, "F4": 0.04}, "with_spin_orbit": {"sizes_of_spin_moments_μB": {"Cu": 0.8}, "net_spin_moment_μB_per_formula_unit": 1.0}, "without_it_on_the_same_k_points": {"sizes_of_spin_moments_μB": {"Cu": 0.8}, "net_spin_moment_μB_per_formula_unit": 1.0}, "list_of_orders": [{"order": "spins opposed in none of the Cu–Cu pairs at 4.95 Å, none at 5.32 Å and all at 8.67 Å", "energy_meV_per_magnetic_atom": 0.0}, {"order": "parallel spins", "energy_meV_per_magnetic_atom": 0}, {"order": "spins opposed in all of the Cu–Cu pairs at 4.95 Å, none at 5.32 Å and all at 8.67 Å", "energy_meV_per_magnetic_atom": 0.1}, {"order": "spins opposed in all of the Cu–Cu pairs at 4.95 Å, none at 5.32 Å and none at 8.67 Å", "energy_meV_per_magnetic_atom": 0.1}]}, "structure": {"cell": {"a": 4.951, "b": 5.317, "c": 8.668, "alpha": 75.48, "beta": 87.96, "gamma": 62.98}, "sites": [["Cu", "1a", 0, 0, 0], ["Ta", "2i", 0.2236, 0.5142, 0.728], ["F", "2i", 0.1943, 0.2554, 0.2778], ["F", "2i", 0.1874, 0.2486, 0.9313], ["F", "2i", 0.1938, 0.2623, 0.6244], ["F", "2i", 0.2497, 0.7437, 0.8729], ["F", "2i", 0.29, 0.7452, 0.5494], ["F", "2i", 0.3496, 0.7205, 0.2055]], "relaxed_in": "r²SCAN+rVV10", "starting_structure": "a guess, made by putting other elements into another crystal's structure, and relaxing or resizing it with learned potentials"}, "ground_state": {"method": "r²SCAN+rVV10", "program": "dft", "energy_above_hull_meV_per_atom": 0}, "notes_on_the_results": {"notes": ["By their coarse meshes of k-points, the list's energies can be several meV off.", "The lowest orders that were compared lie within 1 meV per magnetic atom of each other, so in this method the crystal would order only below about 10 K, if at all, unless other pairs of spins couple more strongly.", "The magnetic order is undecided, since the lowest states are too close to rank with confidence. One of them has opposed spins and no net moment, and the values are for another.", "This is the lowest state found from nine collinear starts. The list's distances and energies, per Cu, are from rougher runs with fewer k-points, on the structure relaxed from parallel spins. With the full k-points, and relaxed only where that promised a gain, the best other state lies within 0.1 meV per Cu of it. The list leaves out further states, from +0.1 up."]}}